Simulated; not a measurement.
{"property": "migration barrier, by several methods", "host": "GaAs", "host_structure": "zinc-blende", "defect": "interstitial Ag", "charge": 1, "unpaired_electrons": 0, "definition": "The highest point of the lowest path that was found on which the guest can travel without end in at least one direction, counted from the defect's lowest form (a form is a relaxed local minimum), at a fixed charge and spin. As for diffusion in equilibrium, the path needn't pass through that form, though a guest that starts there has to get out of it first. The guest may take a host atom's site while that atom stays beside it (within 3.3 Å for the lowest form, unless the path has a lower one, and about 4.7 Å on the way, or 0.3 Å more in the larger cell). It leaves out the energy to form the defect, and any trapping at others. That path is r²SCAN's, for travel in all three dimensions. A rough first look in r²SCAN tried the charges +2, +1 and 0, and set aside +2 and 0, for which it had no lowest form that held its carriers. This one was taken as the only one left. It needn't be the stable one at a given Fermi level.", "in_every_method": "The structures are r²SCAN's, in fixed supercells on the host's r²SCAN lattice, and the other methods' values are at those. A method shares the doubts of those that it builds on. There is no zero-point, thermal or spin–orbit term, and the two functionals have no added dispersion term. The values are for supercells with no spin polarisation, and a state with opposite moments on two parts of the defect can be lower. A charged cell has a uniform background, and no correction, which would nearly cancel in a barrier.", "check_against_measurements": "The measured barriers were of guests and vacancies, mostly in silicon, all under 2.1 eV, and none of a halogen. RPA+ and CCSD(T) came no nearer than r²SCAN. The search can miss a lower form or path, which no later method would mend, and a measured barrier can include trapping or be along a harder direction.", "methods": [{"method": "r²SCAN", "program": "dft", "how": "Plane-wave PAW DFT, on the host's r²SCAN lattice, with the supercell fixed and all atoms free. Forms were relaxed from many starts and joined by climbing-image elastic bands, in r²SCAN at 420 eV, in 64 sites with 2×2×2 k-points. The search then went on from its low forms and hops in 216 sites with one mean-value k-point. In all it took 46 relaxations and 10 bands in r²SCAN. r²SCAN's barrier is from single points on the deciding structures, at 520 eV with 2×2×2 k-points. Those runs were made earlier, and aren't among the times below.", "known_error": "It missed 20 measured barriers in covalent semiconductors by 0.11 eV on average (at worst 0.75 too low).", "barrier_eV": 0.28}, {"method": "HSE06", "program": "dft", "how": "r²SCAN's value, plus the change from r²SCAN to HSE06 in self-consistent single points, in 64 sites at 520 eV with 2×2×2 k-points.", "known_error": "It missed 20 measured barriers in covalent semiconductors by 0.14 eV on average (at worst 0.76 too low).", "barrier_eV": 0.33}, {"method": "RPA+ on r²SCAN's orbitals", "program": "dft", "how": "r²SCAN's value, plus the change from r²SCAN to exact exchange with random-phase correlation and a local short-range correction, evaluated once on r²SCAN's orbitals. That is for the whole cell of 64 sites at 500 eV, without the cores' correlation, at the one k-point (½, ½, 0).", "known_error": "It missed 19 measured barriers in covalent semiconductors by 0.11 eV on average (at worst 0.78 too low). Another k-point moved its change by up to 0.24 eV in a test with a small gap, and by 0.03 or less in four others.", "barrier_eV": 0.31, "each_run_with_its_scf": ["33.4 minutes on 32 vCPUs, with 26 GiB", "33.8 minutes on 32 vCPUs, with 26 GiB"]}, {"method": "RPA+ on HSE06's orbitals", "program": "dft", "how": "HSE06's value, plus the change from HSE06 to exact exchange with random-phase correlation and a local short-range correction, evaluated once on HSE06's orbitals. That is for the whole cell of 64 sites at 500 eV, without the cores' correlation, at the one k-point (½, ½, 0).", "known_error": "It missed 20 measured barriers in covalent semiconductors by 0.11 eV on average (at worst 0.77 too low). Other k-points moved its change by up to 0.05 eV in five hops in Si and Ge.", "barrier_eV": 0.3, "each_run_with_its_scf": ["39.3 minutes on 32 vCPUs, with 33 GiB", "38.9 minutes on 32 vCPUs, with 33 GiB"]}, {"method": "CCSD(T) embedded in RPA+", "program": "dft", "how": "The value in RPA+ on HSE06's orbitals, plus the change when coupled cluster with singles, doubles and perturbative triples replaces it for a region around the defect, in the same cell and at the same k-point. It keeps about 8 to 11 virtual natural orbitals for each occupied one, with an MP2 correction for more. The rest of the crystal stays in RPA+.", "known_error": "It missed 20 measured barriers in covalent semiconductors by 0.11 eV on average (at worst 0.73 too low). A larger region or more virtual orbitals moved it by up to 0.03 eV in five simple closed-shell hops.", "why_null": "It wasn't run, since a region of whole shells, with all the nearest neighbours of the atoms that change, would have over about 48 occupied orbitals, the limit that was set for these machines' memory.", "barrier_eV": null}], "structures": {"about": "r²SCAN's places in the smaller cell, in Å, of the atoms near the change, at the minimum and then at the saddle, where like atoms are paired by nearness. The saddle needn't lie beside the minimum, so the arrows needn't show a single hop, and an atom's periodic image may be nearer to the guest than the place that is shown.", "unit_cell_ang": [[5.667, 0.0, 0.0], [0.0, 5.667, 0.0], [0.0, 0.0, 5.667]], "supercell_ang": [[0.0, -11.334, 0.0], [-11.334, 0.0, 0.0], [0.0, 0.0, -11.334]], "atoms": ["Ag 0.00 0.00 0.00 → -0.79 0.78 -0.78", "As -2.88 0.00 0.00 → -3.00 -0.07 0.07", "As 0.00 0.00 -2.88 → 0.07 -0.07 -3.00", "As 0.00 2.88 0.00 → 0.07 2.99 0.07", "Ga -1.50 -1.51 -1.51 → -1.49 -1.58 -1.48", "Ga -1.50 1.50 1.51 → -1.49 1.48 1.58", "Ga 1.51 1.51 -1.51 → 1.58 1.48 -1.48", "Ga 1.51 -1.51 1.50 → 1.39 -1.39 1.39", "As 0.00 0.00 2.88 → -0.01 0.01 2.85", "As 0.00 -2.88 0.00 → -0.01 -2.85 -0.01", "As 2.88 0.00 0.00 → 2.85 0.01 -0.01"]}, "run_times": ["r²SCAN single point, in the DFT code, 2 runs (65 atoms): 37 to 39 s each on 16 vCPUs (AMD EPYC).", "HSE06 single point, in the DFT code, 2 runs (65 atoms): 184 to 204 s each on 16 vCPUs (AMD EPYC).", "RPA+ single point on r²SCAN's orbitals, in the DFT code, 2 runs (65 atoms): 2,006 to 2,027 s each on 32 vCPUs (AMD EPYC).", "RPA+ single point on HSE06's orbitals, in the DFT code, 2 runs (65 atoms): 2,338 to 2,358 s each on 32 vCPUs (AMD EPYC)."]}